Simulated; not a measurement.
{"property": "energy of slip along a plane", "host": "Cu", "host_structure": "fcc", "slip": "slip by 1/6[1 1 -2] on (1 1 1)", "condition": "−3% of normal strain", "series": ["The slip by 1/6[1 1 -2] on (1 1 1) in fcc Cu, by normal strain"], "definition": "It's the generalised stacking-fault energy: the excess over the perfect crystal, for each unit of area, as the crystal above a plane slips on that below. Its highest value is the unstable fault energy, and isn't a dislocation's Peierls barrier. On the straight path the atoms and the cell relax only along the normal. No atom relaxes along the vector, and the plane keeps its smallest cell, so a lower route may exist. The strain lies along the normal, with the plane's lattice held. Every functional's energy is at r²SCAN's constant normal stress, and counts the work done against that, which is most of the strain's effect, so their agreement on it says little.", "method": "r²SCAN, with plane waves and PAW, in a leaning periodic cell of 11 atoms with no vacuum, and one slip plane in its 22 Å. The learned potential PET-MAD mapped 77 shifts, up to 0.5 Å to either side of the straight path, in the unstrained neutral crystal. It found no route over 4% lower, and r²SCAN's top fell by under 2% when it was shaken and freed sideways. The plane waves faded out smoothly about a cutoff of 450 eV, with Gaussian smearing of 0.2 eV, and energies are taken to zero width. It was relaxed on 18×18×2 k-points, and its energy is on 34×34×4. The DFT code's search for lower electronic states ran on each final structure, and included magnetic ones. PBEsol, RPBE and LDA repeated the highest points and the end as single points on r²SCAN's structures, at 360, 360 and 360 eV. The structures were scaled by 0.997 for PBEsol, 1.027 for RPBE and 0.984 for LDA, which brings the pure host to that functional's own volume. There is no spin–orbit coupling, and no vibration or temperature. Neighbours are listed out to 3.08 Å, or to 1.22 times the nearest one's distance if that is more.", "known_errors": "The energy of slip hasn't been checked against measurements. Cells half as long again moved six curves' tops by 0.3% on average. A search on a wider grid, with about four times the points, found no lower unbroken path for any of 20 curves drawn at random. The effect of strain or of carriers hasn't been checked against measurements.", "geometry_r2SCAN": {"vector_in_the_printed_cells_ang": [1.264, 0.73, 0.0], "its_length_ang": 1.46, "gap_between_the_atomic_planes_ang": 2.002}, "straight_path": {"highest_energy_mJ_per_m2": {"r2SCAN": 242, "PBEsol": 248, "RPBE": 210, "LDA": 259}, "agreement": "The methods agree on the sign. They span 49, or 20% of their mean size.", "its_share_of_the_vector": 0.53, "steepest_slope_r2SCAN_GPa": 4.9, "curve_r2SCAN": {"share_of_the_vector": [0.1, 0.2, 0.3, 0.4, 0.5, 0.53, 0.6, 0.7, 0.8, 0.9, 1.0], "energy_mJ_per_m2": [29.2, 93.0, 163, 216, 241, 242, 234, 196, 141, 86.4, 61.6], "restoring_stress_GPa": [3.52, 4.88, 4.4, 2.77, 0.6, -0.08, -1.6, -3.34, -4.05, -3.06, 0.0], "expansion_along_the_normal_ang": [0.0, 0.02, 0.03, 0.04, 0.05, 0.05, 0.05, 0.04, 0.03, 0.01, 0.01], "shortest_distance_across_the_plane_ang": ["Cu–Cu 2.45", "Cu–Cu 2.43", "Cu–Cu 2.42", "Cu–Cu 2.42", "Cu–Cu 2.42", "Cu–Cu 2.42", "Cu–Cu 2.42", "Cu–Cu 2.42", "Cu–Cu 2.43", "Cu–Cu 2.45", "Cu–Cu 2.49"]}, "at_the_highest_point_r2SCAN": {"on_the_coarser_mesh_mJ_per_m2": 257, "nearest_inequivalent_atoms": [{"element": "Cu", "height_ang": -5.03, "neighbours_ang": "6 Cu at 2.477, 6 Cu at 2.528", "bader_charge_e": 0.0}, {"element": "Cu", "height_ang": -3.03, "neighbours_ang": "6 Cu at 2.477, 6 Cu at 2.528", "bader_charge_e": 0.0}, {"element": "Cu", "height_ang": -1.03, "neighbours_ang": "2 Cu at 2.417, 3 Cu at 2.478, 6 Cu at 2.528, 1 Cu at 2.975, 1 Cu at 3.038", "bader_charge_e": 0.0}], "cell_ang": [[2.528, 0.0, 0.0], [1.264, 2.19, 0.0], [-0.594, -0.343, 22.079]], "atoms_ang": ["Cu 1.264 0.730 0.973", "Cu 2.528 1.460 2.975", "Cu 0.000 0.000 4.977", "Cu 1.264 0.730 6.978", "Cu 2.528 1.460 8.980", "Cu 0.670 0.387 11.040", "Cu 1.934 1.117 13.042", "Cu 3.198 1.847 15.043", "Cu 0.670 0.387 17.045", "Cu 1.934 1.117 19.048", "Cu 3.198 1.847 21.050"]}}, "energy_at_the_straight_path's_end_mJ_per_m2": {"r2SCAN": 61.6, "PBEsol": 58.6, "RPBE": 51.6, "LDA": 62.4}, "perfect_crystal_r2SCAN": {"space_group": "Fm-3m (225)", "unstrained_cell_to_which_the_indices_refer": {"a_ang": 3.576, "b_ang": 3.576, "c_ang": 3.576, "alpha": 90.0, "beta": 90.0, "gamma": 90.0}, "bulk_modulus_at_fixed_shape_and_sites_GPa": 162, "stress_xx_yy_zz_GPa_tension_positive": [-3.5, -3.5, -9.6], "atoms": [{"element": "Cu", "neighbours_ang": "6 Cu at 2.478, 6 Cu at 2.528", "bader_charge_e": 0.0}]}, "run_times": ["r²SCAN relaxation of the perfect crystal, in the DFT code (1 atoms): 12 s on 8 vCPUs (AMD EPYC).", "a search of paths of slip on the learned potential PET-MAD (6 atoms): 24 s on 16 vCPUs (AMD EPYC).", "r²SCAN single points of the perfect crystal, in the DFT code (11 atoms): 210 s on 8 vCPUs (AMD EPYC).", "r²SCAN relaxations and single points along a slip, in the DFT code, 2 runs (11 atoms): 112 to 948 s each on 16 vCPUs (AMD EPYC).", "r²SCAN relaxations and single points along a slip, in the DFT code, in which at least one calculation stopped for want of memory (11 atoms): 232 s on 16 vCPUs (AMD EPYC).", "PBEsol search for the perfect crystal's volume, in the DFT code (1 atoms): 4 s on 8 vCPUs (AMD EPYC).", "PBEsol single points on r²SCAN's structures, in the DFT code (11 atoms): 83 s on 16 vCPUs (AMD EPYC).", "RPBE search for the perfect crystal's volume, in the DFT code (1 atoms): 6 s on 8 vCPUs (AMD EPYC).", "RPBE single points on r²SCAN's structures, in the DFT code (11 atoms): 98 s on 16 vCPUs (AMD EPYC).", "LDA search for the perfect crystal's volume, in the DFT code (1 atoms): 4 s on 8 vCPUs (AMD EPYC).", "LDA single points on r²SCAN's structures, in the DFT code (11 atoms): 86 s on 16 vCPUs (AMD EPYC)."]}